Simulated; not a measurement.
{"formula": "AgIn3Se5", "space_group": "P1", "property": "effective masses", "method": {"name": "r²SCAN+rVV10 without spin–orbit coupling or phonons, as the bare bands' conductivity masses, averaged over each edge's carriers at 300 K", "program": "The DFT code and BoltzTraP2 26.3.1", "known_error": "In our tests against HSE06 with spin–orbit coupling, r²SCAN's mean masses were 8% off for the electrons of 12 semiconductors and 13% off for the holes of nine, which were mostly too light."}, "notes": ["A carrier's mass is the harmonic mean over directions.", "The distance to the next band is the least at one k-point, among the states within 0.1 eV of the edge.", "Spin–orbit coupling on its heavy atoms can change the masses markedly.", "The remaining notes are on the crystal's structure and ground state.", "r²SCAN+rVV10 puts Cu's and Ag's filled d levels too high, so such a compound's gap is typically 0.6 to 1.1 eV too narrow, and can close."], "structure": {"cell": {"a": 5.833, "b": 7.163, "c": 7.208, "alpha": 80.8, "beta": 66.04, "gamma": 66.03}, "sites": [["Ag", "1a", 0, 0, 0], ["In", "1a", 0.3984, 0.7922, 0.3633], ["In", "1a", 0.5587, 0.1981, 0.5701], ["In", "1a", 0.7773, 0.5779, 0.789], ["Se", "1a", 0.1489, 0.3124, 0.9047], ["Se", "1a", 0.324, 0.6545, 0.0926], ["Se", "1a", 0.4916, 0.1216, 0.2652], ["Se", "1a", 0.7741, 0.4806, 0.4541], ["Se", "1a", 0.9285, 0.8963, 0.6819]], "relaxed_in": "r²SCAN+rVV10", "starting_structure": "a guess, made by putting other elements into another crystal's structure, and relaxing or resizing it with learned potentials"}, "values": {"electron_mass_mₑ": 0.13, "electron_masses_by_direction_mₑ": {"at 17° from [1−1−1]": 0.14, "across that direction": 0.12}, "electron_density_of_states_mass_mₑ": 0.12, "effective_density_of_conduction_states_at_300_K_per_cm3": 1e+18, "conduction_bottom_at": "Γ", "distance_to_the_next_conduction_band_eV": 2.45, "hole_mass_mₑ": 0.7, "hole_masses_by_direction_mₑ": {"at 19° from the normal to the ac plane": 0.36, "at 9° from a": 0.85, "at 17° from the normal to the ab plane": 3.1}, "hole_density_of_states_mass_mₑ": 1.2, "effective_density_of_valence_states_at_300_K_per_cm3": 3.2e+19, "valence_top_at": "Γ", "distance_to_the_next_valence_band_eV": 0.02}, "ground_state": {"method": "r²SCAN+rVV10", "program": "dft", "energy_above_hull_meV_per_atom": 1, "magnetic_order": "none"}, "run_times": {"this_property": ["r²SCAN+rVV10 single point with band energies, 6 runs (9 atoms, 120 k-points): from 12 s (bands at 1 k-point) to 33 s (bands at 296 k-points) on 16 vCPUs (AMD EPYC), summing to 2.4 min.", "BoltzTraP2, band interpolation and Boltzmann transport (9 atoms, 4 bands, 669 irreducible k-points): 14 s on 4 vCPUs (AMD EPYC).", "Together these used 39 vCPU-minutes."]}}